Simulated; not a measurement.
{"property": "nucleation of a metal on a surface: a small cluster, flat against heaped", "metal": "Cu", "atoms": 2, "substrate": "monolayer MoS₂", "series": ["Cu clusters on monolayer MoS₂, by the number of atoms", "Clusters of 2 atoms on monolayer MoS₂, by the metal", "Clusters of 2 Cu atoms, by the substrate"], "slab": "It's one free-standing layer. Its cell has 48 atoms.", "method": "Plane-wave PAW DFT, with a dipole correction, a 2×2 k-mesh and 0.03 eV of Gaussian smearing, from which the energies are extrapolated to none. r²SCAN+rVV10 (cutoff 450 eV) chose the structures. PBEsol (420 eV) and rev-vdW-DF2 (420 eV) relaxed those again wherever they give a value, with no wider search. Each of these has its own lattice constant. HSE06+D3(BJ) (420 eV) gives single points on r²SCAN+rVV10's structures. In the DFT code each final energy had a search for lower electronic states with collinear spins, which doesn't try every magnetic order. There is no spin–orbit, zero-point or thermal term, and no vibrations were calculated. The free atom is in each method's lowest state, which needn't be the real atom's.", "search": "The learned potentials PET-MAD-S v1.6.0 and PET-OMat-S v1.0.0 (with D3) and a third one relaxed 350 random, grown and altered starts, and any that split or came within 4.3 Å of its periodic image was dropped. r²SCAN+rVV10 at 450 eV on a 1×1 k-mesh shifted off Γ began to relax 16 of their low structures, and went on with 5, of which 2 had the full settings. A potential also chose some of the relaxations' steps, but every structure here ends on DFT's own forces (at most 0.06 eV/Å, or 0.08 in the other relaxed methods).", "definitions": "A cluster is heaped if an atom sits on top of others, or stands over 1.2 Å above one and clearly further from the slab, so an upright one counts. Any other is called flat, and can be tilted, puckered or even three-dimensional. Either may be a saddle. One under which a bond of the slab has parted counts apart, as reacted. Reactions, alloying and defects weren't searched for. But for their difference, the energies are of the lower of flat and heaped, and a positive binding is a gain.", "known_errors": "This method missed our own marks against measurements. In r²SCAN+rVV10, dimers' binding on metals had a median error of 47% (0.09 eV; always guessing the measured median gives 34%), too strong in 6 of 14, with the right sign in 10 of 11 changes over 0.1 eV. Lone atoms' binding, nearly all on metals, had a median error of 26% (0.53 eV; always guessing the measured median gives 15%), too strong in 21 of 26, with the right sign in 48 of 62 changes over 0.1 eV. Whether the flat cluster of six is the lower gave the observed wetting in 50 of 59 pairs, and wrongly said 'wets' in 9 and 'does not wet' in 0, while guessing that metals alone are wetted gets 50. No nitride, silica or passivated face was among these. A search of twice the effort from another seed, on 25 random pairs of this sort, ended over 0.1 eV lower for 8 of 129 structures and as much higher for 1 (by at most 1.2 eV, or 11% of that one's binding against free atoms). It found 6 forms that the first hadn't, and missed 3. With a denser mesh (and a metal one layer thicker) or a wider sheet, the binding per atom of 12 clusters of four against free atoms moved by at most 0.09 eV (2%). Heaped less flat moved by at most 0.11 eV (10% of its mean size), but for one case whose new search missed the lowest heap, by 2.0 eV.", "energies_eV": {"heaped less flat, for the whole cluster (positive if flat is lower)": {"r²SCAN+rVV10": 0.08, "PBEsol": 0.08, "rev-vdW-DF2": -0.06, "HSE06+D3(BJ)": 0.07}, "binding per atom, against lone adatoms": {"r²SCAN+rVV10": 0.25, "PBEsol": 0.28, "rev-vdW-DF2": 0.37, "HSE06+D3(BJ)": 0.23}, "binding of the last atom, against a lone adatom": {"r²SCAN+rVV10": 0.5, "PBEsol": 0.56, "rev-vdW-DF2": 0.74, "HSE06+D3(BJ)": 0.46}, "energy per atom over the bulk metal": {"r²SCAN+rVV10": 2.11, "PBEsol": 2.0, "rev-vdW-DF2": 1.83}, "binding per atom, against free atoms": {"r²SCAN+rVV10": 2.03, "PBEsol": 2.08, "rev-vdW-DF2": 1.77, "HSE06+D3(BJ)": 1.69}}, "agreement_on_the_sign": {"heaped less flat, for the whole cluster (positive if flat is lower)": "the methods disagree", "binding per atom, against lone adatoms": "all 4 methods agree"}, "structures_in_r²SCAN+rVV10": {"surface_cell_ang": [[12.69, 0.0], [6.34, 10.99]], "flat": {"shape": "a line", "raised_atoms": 0, "distances_between_neighbours_ang": [2.32], "each_atom's_nearest_in_the_slab_ang": ["S 2.28, S 2.30, S 2.30", "S 2.25"], "heights_over_the_clean_slab's_highest_atom_but_H_ang": [1.36, 1.85], "largest_move_of_a_slab_atom_but_H_ang": 0.08, "bader_charge_e": 0.53, "atoms'_Hirshfeld_moments_muB": [0.0, 0.0], "moment_of_the_cell_muB": 0.0, "highest_filled_and_lowest_empty_level_on_the_mesh_from_the_vacuum_eV": [-4.81, -4.12], "binding_within_the_cluster_lifted_off_and_frozen_eV": 2.18, "binding_of_that_frozen_cluster_to_the_slab_eV": 1.87, "distance_to_its_periodic_image_ang": 10.8, "atoms_from_its_middle_ang": ["Cu 0.99 0.56 -0.24", "Cu -0.99 -0.56 0.24"], "nearest_slab_atoms_ang": ["S -2.16 -1.25 -1.55", "S 2.62 1.50 -1.53", "S 1.03 -1.32 -1.57", "S -0.62 1.54 -1.57", "Mo 0.99 0.57 -3.12"]}, "heaped": {"shape": "a line", "raised_atoms": 1, "distances_between_neighbours_ang": [2.22], "each_atom's_nearest_in_the_slab_ang": ["S 3.94", "S 2.27, S 2.27, S 2.27"], "heights_over_the_clean_slab's_highest_atom_but_H_ang": [3.5, 1.28], "largest_move_of_a_slab_atom_but_H_ang": 0.09, "bader_charge_e": 0.23, "atoms'_Hirshfeld_moments_muB": [0.0, 0.0], "moment_of_the_cell_muB": 0.0, "highest_filled_and_lowest_empty_level_on_the_mesh_from_the_vacuum_eV": [-5.01, -4.18], "binding_within_the_cluster_lifted_off_and_frozen_eV": 2.25, "binding_of_that_frozen_cluster_to_the_slab_eV": 1.73, "distance_to_its_periodic_image_ang": 12.7, "atoms_from_its_middle_ang": ["Cu 0.00 0.01 1.11", "Cu 0.00 -0.01 -1.11"], "nearest_slab_atoms_ang": ["S 1.64 0.94 -2.34", "S -1.65 0.94 -2.34", "S 0.00 -1.91 -2.34", "Mo 0.00 -0.01 -3.89"]}}, "states_in_HSE06+D3(BJ)": {"flat": {"moment_of_the_cell_muB": 0.0, "highest_filled_and_lowest_empty_level_on_the_mesh_from_the_vacuum_eV": [-4.72, -3.89]}, "heaped": {"moment_of_the_cell_muB": 0.0, "highest_filled_and_lowest_empty_level_on_the_mesh_from_the_vacuum_eV": [-5.13, -4.02]}, "clean slab": {"band_edges_from_the_vacuum_on_a_3x3_mesh_through_Gamma_eV": [-6.38, -4.23]}, "D3's_part_of_heaped_less_flat_which_can_jump_with_coordination_eV": 0.21}, "lone_adatom": {"binding_against_the_free_atom_eV": {"r²SCAN+rVV10": 1.78, "PBEsol": 1.8, "rev-vdW-DF2": 1.4, "HSE06+D3(BJ)": 1.46}, "in_r²SCAN+rVV10": {"each_atom's_nearest_in_the_slab_ang": ["S 2.23, S 2.23, S 2.23"], "heights_over_the_clean_slab's_highest_atom_but_H_ang": [1.24], "largest_move_of_a_slab_atom_but_H_ang": 0.07, "bader_charge_e": 0.44, "atoms'_Hirshfeld_moments_muB": [0.3], "moment_of_the_cell_muB": 1.0, "highest_filled_and_lowest_empty_level_on_the_mesh_from_the_vacuum_eV": [-4.4, -4.04]}}, "free_atom's_unpaired_electrons": {"r²SCAN+rVV10": 1.0, "PBEsol": 1.0, "rev-vdW-DF2": 1.0, "HSE06+D3(BJ)": 1.0}, "bulk_metal_cohesive_energy_eV": {"r²SCAN+rVV10": 4.14, "PBEsol": 4.08, "rev-vdW-DF2": 3.6}, "clean_slab_in_r²SCAN+rVV10": {"band_edges_from_the_vacuum_on_a_3x3_mesh_through_Gamma_eV": [-6.16, -4.39]}, "run_times": ["relaxations with a learned potential, and not DFT, 6 runs (49 to 50 atoms): 1 to 5 s each on one shared H100.", "search for a cluster's structures on the learned potential PET-MAD-S v1.6.0, 2 runs (49 to 50 atoms): 94 to 169 s each on 8 vCPUs (AMD EPYC, Intel Xeon).", "search for a cluster's structures on the learned potential PET-OMat-S v1.0.0, 2 runs (49 to 50 atoms): 127 to 135 s each on 8 vCPUs (AMD EPYC).", "r²SCAN+rVV10 points of a first look at a cluster, in the DFT code, 12 runs (49 to 50 atoms): 45 to 73 s each on 8 vCPUs (AMD EPYC).", "r²SCAN+rVV10 points of a first look at a cluster (first steps chosen on PET-MAD-S v1.6.0, corrected to them), in the DFT code, 4 runs (49 to 50 atoms): 52 to 72 s each on 8 vCPUs (AMD EPYC).", "r²SCAN+rVV10 points of a first look at a cluster (first steps chosen on PET-OMat-S v1.0.0, corrected to them), in the DFT code, 5 runs (49 to 50 atoms): 59 to 69 s each on 8 vCPUs (AMD EPYC).", "r²SCAN+rVV10 points that relax a cluster (first steps chosen on PET-OMat-S v1.0.0, corrected to them), in the DFT code, 3 runs (49 to 50 atoms): 37 to 68 s each on 8 vCPUs (AMD EPYC).", "r²SCAN+rVV10 points that relax a cluster, in the DFT code, 4 runs (49 to 50 atoms): 22 to 77 s each on 8 vCPUs (AMD EPYC).", "r²SCAN+rVV10 points that relax a cluster, with the search for lower states (first steps chosen on PET-OMat-S v1.0.0, corrected to them), in the DFT code (50 atoms): 151 s on 16 vCPUs (AMD EPYC).", "r²SCAN+rVV10 points that relax a cluster, with the search for lower states (first steps chosen on PET-MAD-S v1.6.0, corrected to them), in the DFT code (50 atoms): 256 s on 16 vCPUs (AMD EPYC).", "PBEsol points that relax a cluster, with the search for lower states (first steps chosen on PET-OMat-S v1.0.0, corrected to them), in the DFT code (50 atoms): 96 s on 16 vCPUs (AMD EPYC).", "rev-vdW-DF2 points that relax a cluster, with the search for lower states (first steps chosen on PET-OMat-S v1.0.0, corrected to them), in the DFT code (50 atoms): 107 s on 16 vCPUs (AMD EPYC).", "HSE06+D3(BJ) single point of a cluster on its slab, with the search for lower states, in the DFT code, 3 runs (49 to 50 atoms): 30 to 36 s each on one H100.", "r²SCAN+rVV10 single points of a cluster lifted off its slab, with the search for lower states, in the DFT code, 2 runs (2 atoms): 24 to 45 s each on 8 vCPUs (AMD EPYC).", "PBEsol points that relax a cluster, with the search for lower states (first steps chosen on PET-MAD-S v1.6.0, corrected to them), in the DFT code (50 atoms): 102 s on 16 vCPUs (AMD EPYC).", "rev-vdW-DF2 points that relax a cluster, with the search for lower states (first steps chosen on PET-MAD-S v1.6.0, corrected to them), in the DFT code (50 atoms): 114 s on 16 vCPUs (AMD EPYC).", "r²SCAN+rVV10 scan of a sheet's lattice constant in the DFT code (3 atoms): 13 s on 8 vCPUs (AMD EPYC).", "r²SCAN+rVV10 relaxation of a clean slab (48 atoms): 125 s on 16 vCPUs (AMD EPYC).", "test of whether clusters break a slab's bonds, on the learned potential PET-MAD-S v1.6.0 (52 atoms): 110 s on 4 vCPUs (AMD EPYC).", "test of whether clusters break a slab's bonds, on the learned potential PET-OMat-S v1.0.0 (52 atoms): 123 s on 4 vCPUs (AMD EPYC).", "drawing of a cluster's random starts, 14 runs (49 to 54 atoms): 1 to 3 s each on 4 vCPUs (AMD EPYC).", "r²SCAN+rVV10 points that relax a cluster, with the search for lower states, in the DFT code (49 atoms): 147 s on 16 vCPUs (AMD EPYC).", "PBEsol scan of a sheet's lattice constant in the DFT code (3 atoms): 12 s on 8 vCPUs (AMD EPYC).", "PBEsol relaxation of a clean slab, 2 runs (48 atoms): 7 to 36 s each on 16 vCPUs (AMD EPYC).", "PBEsol points that relax a cluster, with the search for lower states, in the DFT code (49 atoms): 97 s on 16 vCPUs (AMD EPYC).", "rev-vdW-DF2 scan of a sheet's lattice constant in the DFT code (3 atoms): 16 s on 8 vCPUs (AMD EPYC).", "rev-vdW-DF2 relaxation of a clean slab, 2 runs (48 atoms): 13 to 48 s each on 16 vCPUs (AMD EPYC).", "rev-vdW-DF2 points that relax a cluster, with the search for lower states, in the DFT code (49 atoms): 107 s on 16 vCPUs (AMD EPYC).", "r²SCAN+rVV10 single point of a clean slab, with the search for lower states, in the DFT code (48 atoms): 108 s on 16 vCPUs (AMD EPYC).", "r²SCAN+rVV10 states of a free atom in the DFT code (1 atoms): 31 s on 8 vCPUs (AMD EPYC).", "r²SCAN+rVV10 relaxation of a bulk metal in the DFT code (1 atoms): 8 s on 8 vCPUs (AMD EPYC).", "r²SCAN+rVV10 single point of a clean slab, for its band edges, in the DFT code (48 atoms): 11 s on one H200.", "PBEsol single point of a clean slab, with the search for lower states, in the DFT code (48 atoms): 35 s on 16 vCPUs (AMD EPYC).", "PBEsol states of a free atom in the DFT code (1 atoms): 11 s on 8 vCPUs (AMD EPYC).", "PBEsol relaxation of a bulk metal in the DFT code (1 atoms): 7 s on 8 vCPUs (AMD EPYC).", "rev-vdW-DF2 single point of a clean slab, with the search for lower states, in the DFT code (48 atoms): 43 s on 16 vCPUs (AMD EPYC).", "rev-vdW-DF2 states of a free atom in the DFT code (1 atoms): 23 s on 8 vCPUs (AMD EPYC).", "rev-vdW-DF2 relaxation of a bulk metal in the DFT code (1 atoms): 8 s on 8 vCPUs (AMD EPYC).", "HSE06+D3(BJ) single point of a clean slab, with the search for lower states, in the DFT code (48 atoms): 298 s on 32 vCPUs (AMD EPYC).", "HSE06+D3(BJ) states of a free atom in the DFT code (1 atoms): 22 s on 8 vCPUs (AMD EPYC).", "HSE06+D3(BJ) single point of a clean slab, for its band edges, in the DFT code (48 atoms): 9 s on one H200."]}